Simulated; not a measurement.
{"material": "Ruddlesden–Popper Ba₅Ti₄O₁₃, stress-free", "wanted": "its energy against competing phases", "series": ["Ruddlesden–Popper A₅Ti₄O₁₃, stress-free: A changes", "Ruddlesden–Popper Baₙ₊₁TiₙO₃ₙ₊₁, stress-free: n changes", "Ruddlesden–Popper Ba₅M₄O₁₃, stress-free: M changes"], "method": "Plane-wave PAW DFT in VASP 6.6.1 (a patched build, r10), at 0 K and without spin, in a neutral periodic cell, Ba₁₀Ti₈O₂₆. It has a cutoff of 600 eV, mostly the GW potentials, a correction for Pulay stress, and 16 k-points, moved a quarter of a step off Γ. The learned potential PET-MAD searched for distortions from 34 shaken starts, and PBEsol relaxed its lowest 3 minima and went on from the lowest. Each functional relaxed the atoms and the lattice itself, and went on downhill wherever a vibration at Γ was unstable, alone or with a strain, whose stiffness was taken from the learned potential. So only distortions with this cell's period were tried. Each other phase has its own search and relaxations, in a cell and on a k-mesh of its own. HSE06's energies are for the r²SCAN+rVV10 structures, as PBEsol's on a fine k-mesh plus the hybrid's change from it on a coarse one.", "definitions": "A formula unit is that of the undoped host, Ba₅Ti₄O₁₃, with its share of any added or missing atoms. Energies have no zero-point or thermal part, and no surfaces. A cell's framework is the bonds of the cations on Ti's sites, up to 1.3 times each one's mean length. The cell counts as its phase while it keeps most of the ideal framework's bonds, gains few others, and keeps roughly its shape, so it may be tilted, distorted, or rebuilt around a dopant. Coordinations are Hoppe's effective ones. Other compounds of these elements, which weren't tried, may lie lower.", "known_errors": ["These energies have no check against measurements for such oxides.", "In four cases, finer k-meshes moved these energies by up to 1.5 meV per formula unit (6% of that difference), and HSE06's by up to 4 meV (1% of that one).", "The learned potential slightly favours polar forms. Of the first 135 cells that were searched again from another seed, two ended lower, by 1 and 4 meV per formula unit. "], "a_formula_unit_could_split_into": {"perovskite BaTiO₃": 4.0, "rock-salt BaO": 1.0}, "its energy over the compounds into which it could split, in meV per formula unit": {"r²SCAN+rVV10": -379.9, "PBEsol": -396.6, "LDA": -417.0, "HSE06": -401.4, "methods_agree_on_the_sign": "yes"}, "each_phase_in_r²SCAN+rVV10": {"Ruddlesden–Popper": {"space_group": "Fmm2", "a_b_c_A": [4.017, 4.017, 37.038], "volume_per_formula_unit_A3": 298.9, "mean_bond_A_and_coordination": {"Ba": [2.812, 10.7], "Ti": [1.964, 5.4]}, "framework's_bonds": {"ideal": 48, "lost": 0, "new": 0}, "largest_shift_from_an_ideal_site_A": 0.16, "HSE06_gap_eV": 3.71}, "perovskite BaTiO₃": {"space_group": "R3m", "a_b_c_A": [4.005, 4.005, 4.007], "volume_per_formula_unit_A3": 64.27, "mean_bond_A_and_coordination": {"Ba": [2.829, 11.9], "Ti": [1.952, 5.1]}, "framework's_bonds": {"ideal": 24, "lost": 0, "new": 0}, "largest_shift_from_an_ideal_site_A": 0.19, "HSE06_gap_eV": 3.87}, "rock-salt BaO": {"space_group": "Fm-3m", "a_b_c_A": [5.521, 5.521, 5.521], "volume_per_formula_unit_A3": 42.08, "mean_bond_A_and_coordination": {"Ba": [2.761, 6.0]}, "framework's_bonds": {"ideal": 48, "lost": 0, "new": 0}, "largest_shift_from_an_ideal_site_A": 0.0, "HSE06_gap_eV": 3.31}}, "run_times": ["a search with the learned potential PET-MAD, 3 runs (16 to 44 atoms): 40 to 173 s each on 16 vCPUs (AMD EPYC, Intel Xeon).", "PBEsol relaxation in VASP, 6 runs (44 atoms): 513 to 1,813 s each on 32 vCPUs (AMD EPYC, Intel Xeon).", "PBEsol forces on displaced atoms in VASP, 8 runs (44 atoms): 1,254 to 2,787 s each on 32 vCPUs (AMD EPYC, Intel Xeon).", "r²SCAN+rVV10 relaxation in VASP (44 atoms): 3,695 s on 32 vCPUs (Intel Xeon).", "PBEsol permittivity and Born charges by perturbation theory in VASP, 2 runs (44 atoms): 5,425 to 6,464 s each on 32 vCPUs (AMD EPYC).", "r²SCAN+rVV10 forces on displaced atoms in VASP, 6 runs (44 atoms): 1,042 to 1,964 s each on 32 vCPUs (AMD EPYC, Intel Xeon).", "r²SCAN+rVV10 relaxation under constant forces in VASP, 3 runs (44 atoms): 2,416 to 3,875 s each on 32 vCPUs (AMD EPYC, Intel Xeon).", "r²SCAN+rVV10 levels on a fine mesh in VASP (44 atoms): 846 s on 32 vCPUs (AMD EPYC).", "PBEsol relaxation under constant forces in VASP, 4 runs (44 atoms): 940 to 1,357 s each on 32 vCPUs (AMD EPYC, Intel Xeon).", "PBEsol levels on a fine mesh in VASP, 2 runs (44 atoms): 474 to 528 s each on 32 vCPUs (AMD EPYC).", "LDA relaxation in VASP, 2 runs (44 atoms): 598 to 1,314 s each on 32 vCPUs (AMD EPYC, Intel Xeon).", "LDA forces on displaced atoms in VASP, 3 runs (44 atoms): 955 to 1,958 s each on 32 vCPUs (AMD EPYC).", "LDA permittivity and Born charges by perturbation theory in VASP (44 atoms): 3,677 s on 32 vCPUs (AMD EPYC).", "LDA relaxation under constant forces in VASP, 4 runs (44 atoms): 872 to 1,383 s each on 32 vCPUs (AMD EPYC, Intel Xeon).", "LDA levels on a fine mesh in VASP (44 atoms): 504 s on 32 vCPUs (AMD EPYC).", "HSE06 single point in VASP, 3 runs (16 to 44 atoms): 410 to 3,116 s each on 32 vCPUs (AMD EPYC).", "dielectric-dependent hybrid single point in VASP (44 atoms): 2,008 s on 32 vCPUs (AMD EPYC).", "PBEsol relaxation in VASP, 6 runs (16 to 20 atoms): 166 to 265 s each on 16 vCPUs (AMD EPYC, Intel Xeon).", "PBEsol forces on displaced atoms in VASP, 3 runs (16 to 20 atoms): 486 to 845 s each on 16 vCPUs (AMD EPYC).", "r²SCAN+rVV10 relaxation in VASP, 2 runs (16 to 20 atoms): 628 to 1,218 s each on 16 vCPUs (AMD EPYC).", "PBEsol permittivity and Born charges by perturbation theory in VASP, 2 runs (16 to 20 atoms): 1,070 to 1,120 s each on 16 vCPUs (AMD EPYC, Intel Xeon).", "r²SCAN+rVV10 forces on displaced atoms in VASP, 4 runs (16 to 20 atoms): 663 to 1,448 s each on 16 vCPUs (AMD EPYC).", "LDA relaxation in VASP, 2 runs (16 to 20 atoms): 174 to 287 s each on 16 vCPUs (AMD EPYC, Intel Xeon).", "LDA forces on displaced atoms in VASP, 2 runs (16 to 20 atoms): 439 to 547 s each on 16 vCPUs (AMD EPYC).", "PBEsol levels on a fine mesh in VASP, 2 runs (16 to 20 atoms): 188 to 291 s each on 16 vCPUs (AMD EPYC)."]}